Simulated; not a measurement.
{"series": "Adsorption of the compounds M(NMe2)4 on chlorinated rutile TiO₂(110), with 2.6 terminal Cl and 2.6 bridging Cl per nm²", "what_changes": "the central atom M", "about": "These values are gathered from the members' own records, and the series may have further members that aren't given here. A pair of members is compared in the methods that have both. The methods disagree on it if two put it in opposite orders, each by more than any stated margin, and it's otherwise too close to tell if one is within that margin. Signs are counted likewise. A percentage is null where the mean size is within the margin. Agreement between methods doesn't show that they're right.", "quantities": [{"quantity": "adsorption energy, in eV", "methods_and_checks": ["Plane-wave PAW DFT, with one adsorbate in a periodic slab's cell. A learned potential proposed the poses, r²SCAN+rVV10 relaxed the best, and the other functionals took its lowest structure, which they relaxed again on metals and left as it was elsewhere, so another form may be lower in them. Each value is for the lowest structure found in which the adsorbate stays whole, counted from the clean slab and the free adsorbate, and is negative for binding. A member that reacted in every start, or in effect in its lowest structure, is missing. Reactions weren't searched for and no barrier was calculated, so a member with no remark on a lower product may be only metastable too. Members can also differ in their cell, as each one's coverage shows, and unlike surfaces in their slab's thickness and in how fully they're ended."], "members": [{"member": "Ti(NMe2)4", "note": "0.9 per nm²; H partly bonded to the surface's Ti at 2.54 Å; its class is unchecked against measurements; its own record has a doubt", "r²SCAN+rVV10": -1.2, "rev-vdW-DF2": -1.06, "RPBE-D3": -1.16, "HSE06-D3": -1.13}, {"member": "Zr(NMe2)4", "note": "0.9 per nm²; Zr bonded to the surface's Cl at 2.60 Å; the search also met a lower product of a reaction, at -2.21 eV in r²SCAN+rVV10; that product may have a partly filled band, so its energy may depend more than usual on the coverage; its class is unchecked against measurements; its own record has a doubt", "rev-vdW-DF2": -1.25, "RPBE-D3": -1.3, "HSE06-D3": -1.26}, {"member": "Sn(NMe2)4", "note": "0.9 per nm²; N bonded to the surface's Ti at 2.15 Å, with 3 Ti–O bonds of the slab opened; its class is unchecked against measurements; its own record has a doubt", "r²SCAN+rVV10": -1.22, "rev-vdW-DF2": -1.11, "RPBE-D3": -1.28, "HSE06-D3": -1.17}, {"member": "Hf(NMe2)4", "note": "0.9 per nm²; N bonded to the surface's Ti at 2.12 Å, with 1 Hf–N bond much stretched; the search also met a lower product of a reaction, at -2.20 eV in r²SCAN+rVV10; that product may have a partly filled band, so its energy may depend more than usual on the coverage; its class is unchecked against measurements; its own record has a doubt", "rev-vdW-DF2": -1.09, "RPBE-D3": -1.08, "HSE06-D3": -1.26}]}]}